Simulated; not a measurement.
{"material": "amorphous Si₇₆Mg₁₇Ti₇ oxide", "family": "silicate, aluminate and oxynitride glasses", "design": {"Al": 0, "Mg": 17, "Sr": 0, "La": 0, "Y": 0, "Sc": 0, "Ta": 0, "Ti": 7, "nitrogen": 0}, "nominal_atomic_percent": {"Si": 26.86, "Mg": 6.01, "Ti": 2.47, "O": 64.66}, "method": "One small cell of this glass, which a learned potential quenched from the melt. r²SCAN in the DFT code relaxed the atoms without spin, in a cell whose volume the potential had set, and HSE06 was run on the result. A gap lies between a cell's highest filled and lowest empty levels at Γ, so tail and defect states count. The formation energy is from the elements' crystals and O₂ and N₂ molecules, with no correction. The quench is many orders of magnitude faster than any real melt's, and the glass has no hydrogen or pores, so a deposited film may be denser or lighter. This composition may crystallise or unmix when it is really melted.", "check_against_measurements": "None of these values has been checked against measurements.", "atoms_in_the_cell": {"Mg": 5, "O": 53, "Si": 22, "Ti": 2}, "shows_crystalline_order": false, "formation_energy_ev_per_atom": -2.931, "r2scan_gap_ev": 3.626, "hse06_gap_ev": 4.986, "relaxation": {"converged": true, "steps": 5, "energy_change_ev": -0.1, "largest_force_left_ev_per_angstrom": 0.067}, "structure_from_the_learned_potential": {"cubic_cell_side_angstrom": 10.621, "positions_angstrom": {"Mg": [[7.499, 8.728, 1.172], [1.321, 4.098, 5.721], [4.177, 7.729, 4.846], [3.714, 3.8, 0.132], [2.665, 5.096, 2.437]], "O": [[7.672, 0.957, 7.687], [1.877, 9.965, 7.436], [8.008, 2.08, 9.957], [0.032, 5.367, 6.061], [1.505, 1.881, 7.573], [5.865, 2.182, 6.316], [8.232, 8.595, 3.045], [5.337, 7.778, 9.655], [1.092, 1.774, 2.32], [6.324, 9.989, 2.153], [10.379, 10.494, 0.997], [8.908, 7.183, 5.18], [5.937, 1.977, 2.553], [3.903, 0.346, 1.98], [4.605, 5.479, 0.12], [10.371, 0.329, 6.278], [1.894, 4.555, 0.61], [2.049, 3.879, 3.869], [0.171, 5.935, 9.726], [5.522, 4.855, 6.761], [3.997, 8.34, 7.241], [1.728, 4.212, 8.568], [4.966, 3.697, 4.468], [6.561, 4.602, 2.637], [6.325, 7.374, 7.263], [9.819, 0.504, 3.591], [2.786, 6.867, 3.454], [4.083, 3.74, 2.038], [6.679, 5.567, 9.078], [2.109, 8.096, 5.525], [1.657, 7.477, 8.152], [9.236, 2.182, 1.622], [8.089, 5.394, 6.869], [6.904, 10.471, 5.335], [2.039, 9.459, 3.262], [8.276, 9.836, 10.228], [9.708, 7.284, 7.68], [2.782, 1.215, 4.198], [10.484, 0.257, 8.942], [3.627, 2.554, 9.281], [10.509, 8.466, 9.919], [3.39, 3.368, 6.644], [8.445, 1.934, 5.399], [0.166, 7.658, 3.485], [6.025, 7.66, 4.377], [0.448, 2.365, 4.87], [6.917, 6.683, 0.876], [10.352, 3.375, 10.132], [8.775, 6.106, 2.676], [4.451, 9.668, 4.227], [8.279, 4.428, 0.682], [5.932, 9.896, 8.381], [5.761, 0.819, 0.078]], "Si": [[3.309, 10.484, 3.421], [9.401, 6.255, 6.422], [4.965, 3.498, 6.059], [6.659, 5.784, 7.467], [0.722, 0.47, 7.578], [7.181, 1.215, 6.186], [1.685, 7.983, 3.879], [1.685, 2.329, 3.721], [7.632, 5.413, 1.759], [0.892, 4.506, 9.977], [2.366, 8.48, 7.119], [0.189, 7.273, 8.858], [5.413, 8.415, 8.141], [5.808, 6.322, 10.236], [9.17, 7.393, 3.616], [10.263, 1.051, 2.108], [9.929, 9.949, 10.15], [5.392, 3.49, 2.908], [2.655, 2.924, 8.107], [8.938, 3.012, 0.238], [9.863, 1.253, 5.042], [5.472, 0.685, 1.645]], "Ti": [[6.497, 9.278, 3.995], [7.074, 0.522, 9.363]]}}, "structure_relaxed_by_dft": {"cubic_cell_side_angstrom": 10.621, "positions_angstrom": {"Mg": [[7.481, 8.718, 1.164], [1.284, 4.11, 5.708], [4.188, 7.754, 4.787], [3.749, 3.765, 0.106], [2.665, 5.086, 2.382]], "O": [[7.666, 0.999, 7.701], [1.855, 9.945, 7.439], [8.027, 2.053, 10.008], [0.037, 5.418, 6.068], [1.514, 1.864, 7.572], [5.854, 2.18, 6.305], [8.255, 8.608, 3.02], [5.339, 7.744, 9.679], [1.106, 1.8, 2.313], [6.304, 9.959, 2.154], [10.4, 10.518, 0.985], [8.899, 7.225, 5.189], [5.93, 1.956, 2.567], [3.897, 0.342, 1.981], [4.633, 5.446, 0.17], [10.373, 0.333, 6.268], [1.916, 4.544, 0.566], [2.035, 3.911, 3.86], [0.165, 5.931, 9.716], [5.523, 4.83, 6.768], [3.991, 8.352, 7.284], [1.707, 4.193, 8.534], [4.942, 3.7, 4.457], [6.527, 4.591, 2.624], [6.289, 7.35, 7.273], [9.839, 0.509, 3.586], [2.787, 6.884, 3.437], [4.051, 3.677, 2.037], [6.664, 5.535, 9.076], [2.141, 8.078, 5.533], [1.651, 7.456, 8.15], [9.251, 2.202, 1.651], [8.088, 5.405, 6.85], [6.898, 10.454, 5.371], [2.03, 9.479, 3.305], [8.28, 9.851, 10.235], [9.691, 7.306, 7.693], [2.799, 1.25, 4.187], [10.476, 0.266, 8.932], [3.683, 2.573, 9.212], [10.509, 8.471, 9.927], [3.359, 3.383, 6.61], [8.435, 1.915, 5.386], [0.168, 7.645, 3.49], [6.05, 7.689, 4.364], [0.448, 2.378, 4.863], [6.94, 6.674, 0.874], [10.356, 3.376, 10.139], [8.759, 6.087, 2.718], [4.456, 9.688, 4.227], [8.277, 4.423, 0.696], [5.971, 9.865, 8.425], [5.761, 0.816, 0.085]], "Si": [[3.309, 10.503, 3.427], [9.395, 6.287, 6.43], [4.948, 3.492, 6.049], [6.655, 5.77, 7.472], [0.719, 0.462, 7.57], [7.169, 1.211, 6.192], [1.687, 7.99, 3.885], [1.694, 2.353, 3.714], [7.625, 5.408, 1.779], [0.897, 4.504, 9.951], [2.371, 8.466, 7.128], [0.187, 7.278, 8.857], [5.418, 8.404, 8.178], [5.813, 6.288, 10.247], [9.166, 7.4, 3.618], [10.287, 1.065, 2.108], [9.933, 9.963, 10.146], [5.368, 3.465, 2.9], [2.66, 2.926, 8.087], [8.956, 3.016, 0.262], [9.866, 1.26, 5.035], [5.467, 0.666, 1.652]], "Ti": [[6.501, 9.298, 3.994], [7.071, 0.552, 9.377]]}}, "run_times": ["a learned potential's quench at 7 K/ps in LAMMPS, 4 melts to a run, 4 runs (399 atoms): 3,603 to 5,520 s each on 4 vCPUs (AMD EPYC).", "a learned potential's quench of 6 small cells in LAMMPS (79 atoms): 245 s on 4 vCPUs (AMD EPYC).", "r²SCAN relaxation, 6 runs (79 to 82 atoms): 31 to 145 s each on 16 vCPUs (AMD EPYC, Intel Xeon).", "r²SCAN single point, 6 runs (79 to 82 atoms): 5 to 26 s each on 16 vCPUs (AMD EPYC, Intel Xeon).", "HSE06 single point, 6 runs (79 to 82 atoms): 13 to 26 s each on 16 vCPUs (AMD EPYC, Intel Xeon)."]}